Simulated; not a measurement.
{"material": "Fm-3m TiN(100) on P6₃/mmc MnTe(10-10)", "family": "metals on semiconductors and insulators", "design": {"substrate": "MnTe", "film": "TiN", "fit": 1}, "method": "One abrupt interface between two stoichiometric slabs in vacuum, at 0 K, with the film strained to the substrate. Indices are on the axes of each space group's standard setting. Each crystal was relaxed beforehand in r²SCAN+rVV10 in VASP. The learned potential PET-MAD ranked its faces and endings, and with D3 chose the arrangement, and but for magnetic metals and some other magnets set the film's thinning and inner displacements and each slab's far face, which DFT holds as they are. r²SCAN+rVV10 in our DFT code (PAW, 480 eV, dipole correction) relaxed up to 6 Å on each side of the interface, and the same atoms of each slab alone, for up to three pairs of endings. The values are those of the pair with the highest work of separation less the cost of its two cuts, which is the potential's less what the bare slabs gain in DFT. Band edges are those of the unstrained bulk crystals in HSE06, plus any spin–orbit shift from r²SCAN in VASP, lined up by the atoms' potentials in each slab's middle, and followed to the interface along any field there.", "check_against_measurements": {"summary": "The barriers were compared with published measurements on 249 pairs, whatever face was measured and with a pair's two barriers related by its measured gap, and were 0.45 eV off for electrons and 0.53 for holes (root mean square), with the largest misses on wide gaps. Their differences between two substrates under one metal beat predicting none, though for electrons only narrowly without the gaps of over 5 eV, but those between two metals on one substrate didn't: they were 0.44 eV off against 0.38, though 70% of those measured at 0.2 eV or more had the right sign. The works were compared with those of 62 pairs, mostly from liquid drops on ceramics or glass and then raised by 28% (the median by which the solid metals' calculated surface energies exceed their liquids' measured surface tensions), and were 0.76 J/m² too high on average, most of all on nitrides, SiC and diamond, and their differences were worse than predicting none (1.04 against 0.54 J/m²). The dipole is unchecked. Where two metals' barriers were calculated to differ by 0.65 eV or more, the measured difference was typically a third of that, so a ranking of metals is the calculation's, and may not hold in real contacts. The 25 electron barriers that were calculated at 0.6 eV or less, with 1.5 eV or more for holes, were 0.5 eV too low on average. About a fifth of the library was added after this comparison: most of its magnets, ordered alloys and semimetals, every crystal of over 24 atoms, and those with Pr, Nd or a noble gas. Eleven electron barriers with those metals, seven of them Cr's, were then 0.77 eV off, or 0.43 without Cr on BN, which was 2.2 eV too low. Three more were stopped unfinished.", "properties": {"electron barrier": {"bar": "missed, with an error in a change of substrate of 0.63 eV, against a bar of 0.40 and 1.31 for predicting no change", "least_change_taken_as_resolved": "0.65 eV"}, "hole barrier": {"bar": "missed, with an error in a change of substrate of 0.80 eV, against a bar of 0.40 and 1.71 for predicting no change", "least_change_taken_as_resolved": "0.8 eV"}}, "failed": {"a barrier's change between two metals on one substrate": "an error of 0.44 eV, against a bar of 0.40 and 0.38 for predicting no change", "work of separation": "an error in a change of 1.04 J/m², against a bar of 0.45 and 0.54 for predicting no change"}}, "known_limit": "Against measurements of liquid metals on crystals with a gap, this method's works of separation did worse than predicting no change. They are those of ideal, clean faces, and can be many times the measured ones, above all on diamond, SiC and nitrides.", "warnings": ["HSE06 can miss a magnet's gap by over 1 eV. It makes those of iron(III)'s and chromium(III)'s oxides too wide, and those of manganese(II)'s compounds too narrow.", "Nothing tests how far the two crystals would react in time, or whether this interface could be grown. Other faces, endings or oxygen contents can give very different values."], "caution": "Some of these results are doubtful; see the notes after them.", "substrate": {"formula": "MnTe", "space_group": "P6_3/mmc", "lattice_lengths_A": [4.113, 4.113, 6.571], "face": "(10-10)", "cells_in_the_ending": 1, "outer_planes_before_relaxing": "Te, Mn₂ at 1.2 Å, Te at 2.4 Å", "on_the_relaxed_bare_face": "each element's outermost atom lies at a depth of 0.0 Å for Te and 1.3 Å for Mn", "space_group_note": "The group is that without the spins. The cell was relaxed in a magnetic order of lower symmetry.", "hse06_gap_eV": 1.07, "r2scan_rvv10_gap_without_spin_orbit_coupling_eV": 0.75, "spin_orbit_coupling_included": true, "bare_ionisation_energy_eV": 5.25, "bare_electron_affinity_eV": 4.19}, "film": {"formula": "TiN", "space_group": "Fm-3m", "lattice_lengths_A": [4.233, 4.233, 4.233], "face": "(100)", "cells_in_the_ending": 1, "outer_planes_before_relaxing": "TiN, TiN at 2.1 Å", "on_the_relaxed_bare_face": "each element's outermost atom lies at a depth of 0.0 Å for N and 0.2 Å for Ti", "note": "The lattice lengths are the unstrained crystal's, and the bare levels the strained film's.", "bare_work_function_eV": 2.82}, "fit": "6 cells of TiN(100) on 2 of MnTe(10-10), with [001] along [1-210], in 54.1 Å² and 128 atoms; the film is strained by +3.5% and −2.8% in the plane and +0.2% along its normal", "values": {"electron_barrier_eV": 0.23, "hole_barrier_eV": 0.84, "work_of_separation_J_per_m2": 0.51, "shortest_distance_across_A": 3.11, "interface_dipole_eV": -1.59}, "standard_errors": {"electron_barrier_eV": 0.2, "hole_barrier_eV": 0.2, "interface_dipole_eV": 0.2}, "definitions": {"electron_barrier_eV": "The substrate's conduction edge less the Fermi level.", "hole_barrier_eV": "The Fermi level less the substrate's valence edge.", "work_of_separation_J_per_m2": "The energy to part the interface into two relaxed slabs, with the film still strained.", "shortest_distance_across_A": "The shortest distance between an atom of the substrate and one of the film.", "interface_dipole_eV": "How far joining raises the film's levels against the substrate's, from where a common vacuum level puts them.", "standard_errors": "Rough allowances for tied endings, a field in a slab, charge in r²SCAN's bands or a semimetal's gap on the k-mesh. They aren't statistical, and leave out the method's own error."}, "search": ["the learned potential PET-MAD, with D3's dispersion, relaxed 32 placings, and has a work of separation of 0.63 J/m² for this one", "MnTe ends, before relaxing and in one cell of its face, in Te, Mn₂ at 1.2 Å, Te at 2.4 Å", "TiN ends, before relaxing and in one cell of its face, in TiN, TiN at 2.1 Å", "the potential has no spin, and was given Mg in place of Mn"], "other_endings": [], "bonding": "shortest distance across 3.11 Å (Ti–Te, the film's atom first); contacts within 1.17 times their covalent radii and 0.7 Å of both atoms' shortest: Ti–Te 3.7 per nm² at 3.11–3.12 Å", "magnetism": ["bulk MnTe is antiferromagnetic, with 4.3 µB on Mn, which came lowest from 6 collinear starts in VASP's r²SCAN before it was relaxed, by 33 meV for each magnetic atom; longer and non-collinear orders weren't tried, and the real crystal's may differ", "in our DFT code's spheres, which differ from VASP's, its magnetic atoms nearest the interface have 4.3 µB on Mn, against 4.4 µB on Mn at the bare face; inside the slab they have 4.4 µB on Mn", "MnTe's cells are counted as magnetic ones, and its slab's moments needn't cancel", "MnTe's spin–orbit shifts are for one arbitrary direction of its spins", "with spins started as in the bulk, the joined cell has 0.0 µB, and its parts 0.0"], "moments_of_the_structures_atoms_bohr_magnetons": [0.0, 4.4, -4.4, -0.0, 0.0, 4.38, -4.38, -0.0, -0.0, 4.35, -4.35, -0.0, 0.0, 4.35, -4.35, -0.0, -0.0, 4.35, -4.35, 0.0, -0.0, 4.35, -4.36, 0.0, 0.0, 4.32, -4.32, -0.0, 0.0, 4.4, -4.4, -0.0, 0.0, 4.38, -4.38, -0.0, -0.0, 4.35, -4.35, -0.0, 0.0, 4.35, -4.35, -0.0, 0.0, 4.35, -4.35, 0.0, -0.0, 4.36, -4.35, 0.0, 0.0, 4.32, -4.32, -0.0, 0.0, -0.0, 0.0, 0.0, -0.0, 0.0, -0.0, -0.0, 0.0, 0.0, -0.0, -0.0, -0.0, 0.0, -0.0, -0.0, -0.0, -0.0, -0.0, 0.0, 0.0, -0.0, -0.0, -0.0, -0.0, 0.0, -0.0, -0.0, 0.0, -0.0, 0.0, 0.0, -0.0, -0.0, 0.0, 0.0, -0.0, 0.0, -0.0, -0.0, 0.0, -0.0, 0.0, 0.0, -0.0, -0.0, 0.0, 0.0, 0.0, -0.0, 0.0, 0.0, -0.0, 0.0, -0.0, -0.0, 0.0, 0.0, -0.0, -0.0, -0.0, 0.0, -0.0, -0.0, -0.0, -0.0, -0.0, 0.0, -0.0, -0.0, -0.0, -0.0], "structure": {"cell_A": [[4.113, 0.0, 0.0], [0.0, 13.143, 0.0], [0.0, 0.0, 51.2]], "symbols": "Te Mn Mn Te Te Mn Mn Te Te Mn Mn Te Te Mn Mn Te Te Mn Mn Te Te Mn Mn Te Te Mn Mn Te Te Mn Mn Te Te Mn Mn Te Te Mn Mn Te Te Mn Mn Te Te Mn Mn Te Te Mn Mn Te Te Mn Mn Te Ti N Ti N Ti N Ti N Ti N Ti N Ti N Ti N Ti N Ti N Ti N Ti N Ti N Ti N Ti N Ti N Ti N Ti N Ti N Ti N Ti N Ti N Ti N Ti N Ti N Ti N Ti N Ti N Ti N Ti N Ti N Ti N Ti N Ti N Ti N Ti N", "substrate_atoms": 56, "positions_from_the_learned_potential_A": [[2.06, 1.65, 6.63], [0.01, 0.16, 8.03], [0.01, 3.13, 8.03], [2.06, 4.93, 9.1], [4.11, 1.64, 10.49], [2.06, 13.13, 11.65], [2.05, 3.3, 11.65], [4.11, 4.93, 12.9], [2.06, 1.64, 14.09], [0.0, 0.0, 15.27], [0.0, 3.29, 15.27], [2.06, 4.93, 16.46], [0.0, 1.64, 17.65], [2.06, 0.0, 18.84], [2.06, 3.29, 18.84], [4.11, 4.93, 20.02], [2.06, 1.64, 21.21], [0.0, 0.0, 22.4], [0.0, 3.29, 22.4], [2.06, 4.93, 23.59], [0.0, 1.64, 24.77], [2.03, 0.01, 25.96], [2.08, 3.28, 25.95], [0.06, 4.93, 27.18], [2.06, 1.64, 28.57], [4.0, 13.03, 29.57], [0.12, 3.4, 29.58], [2.37, 4.93, 31.01], [2.06, 8.22, 6.63], [0.01, 6.73, 8.03], [0.01, 9.7, 8.03], [2.06, 11.5, 9.1], [4.11, 8.21, 10.49], [2.06, 6.56, 11.65], [2.05, 9.88, 11.65], [4.11, 11.5, 12.9], [2.06, 8.21, 14.09], [0.0, 6.57, 15.27], [0.0, 9.86, 15.27], [2.06, 11.5, 16.46], [0.0, 8.21, 17.65], [2.06, 6.57, 18.84], [2.06, 9.86, 18.84], [4.11, 11.5, 20.02], [2.06, 8.21, 21.21], [0.0, 6.57, 22.4], [0.0, 9.86, 22.4], [2.06, 11.5, 23.59], [0.0, 8.21, 24.77], [2.08, 6.58, 25.95], [2.03, 9.85, 25.95], [4.05, 11.5, 27.18], [2.05, 8.21, 28.56], [0.1, 6.46, 29.57], [3.98, 9.98, 29.58], [1.73, 11.49, 31.01], [1.02, 0.55, 44.38], [3.07, 0.55, 44.57], [3.07, 0.55, 42.38], [1.02, 0.55, 42.41], [1.02, 0.55, 40.3], [3.07, 0.55, 40.28], [3.07, 0.54, 38.15], [1.02, 0.55, 38.2], [1.02, 0.52, 36.08], [3.08, 0.55, 36.06], [3.08, 0.56, 34.08], [1.02, 0.56, 33.91], [1.02, 4.93, 44.38], [3.07, 4.93, 44.57], [3.07, 4.93, 42.38], [1.02, 4.93, 42.41], [1.02, 4.93, 40.3], [3.07, 4.93, 40.28], [3.07, 4.93, 38.15], [1.01, 4.93, 38.2], [0.99, 4.92, 36.07], [3.05, 4.93, 36.05], [3.04, 4.93, 34.0], [0.97, 4.93, 33.96], [3.07, 2.74, 44.38], [1.02, 2.74, 44.57], [1.02, 2.74, 42.38], [3.07, 2.74, 42.41], [3.07, 2.74, 40.3], [1.02, 2.74, 40.28], [1.01, 2.74, 38.15], [3.07, 2.74, 38.2], [3.06, 2.76, 36.08], [1.01, 2.73, 36.06], [1.01, 2.72, 34.08], [3.07, 2.72, 33.91], [1.02, 9.31, 44.38], [3.07, 9.31, 44.57], [3.07, 9.31, 42.38], [1.02, 9.31, 42.41], [1.02, 9.31, 40.3], [3.07, 9.31, 40.28], [3.07, 9.31, 38.15], [1.02, 9.31, 38.2], [1.02, 9.33, 36.08], [3.08, 9.3, 36.06], [3.08, 9.29, 34.08], [1.02, 9.29, 33.91], [3.07, 7.12, 44.38], [1.02, 7.12, 44.57], [1.02, 7.12, 42.38], [3.07, 7.12, 42.41], [3.07, 7.12, 40.3], [1.02, 7.12, 40.28], [1.01, 7.12, 38.15], [3.07, 7.12, 38.2], [3.07, 7.09, 36.07], [1.01, 7.12, 36.06], [1.01, 7.13, 34.07], [3.07, 7.13, 33.91], [3.07, 11.5, 44.38], [1.02, 11.5, 44.57], [1.02, 11.5, 42.38], [3.07, 11.5, 42.41], [3.07, 11.5, 40.3], [1.02, 11.5, 40.28], [1.02, 11.5, 38.15], [3.08, 11.5, 38.2], [3.09, 11.5, 36.07], [1.03, 11.5, 36.05], [1.05, 11.5, 34.0], [3.11, 11.5, 33.96]], "relaxed_positions_A": [[2.06, 1.65, 6.63], [0.01, 0.16, 8.03], [0.01, 3.13, 8.03], [2.06, 4.93, 9.1], [4.11, 1.64, 10.49], [2.06, 13.13, 11.65], [2.05, 3.3, 11.65], [4.11, 4.93, 12.9], [2.06, 1.64, 14.09], [0.0, 0.0, 15.27], [0.0, 3.29, 15.27], [2.06, 4.93, 16.46], [0.0, 1.64, 17.65], [2.06, 0.0, 18.84], [2.06, 3.29, 18.84], [4.11, 4.93, 20.02], [2.06, 1.64, 21.21], [0.0, 0.0, 22.4], [0.0, 3.29, 22.4], [2.06, 4.93, 23.59], [0.0, 1.64, 24.77], [2.03, 0.02, 25.97], [2.09, 3.26, 25.97], [0.06, 4.93, 27.14], [2.06, 1.65, 28.54], [4.0, 13.01, 29.52], [0.12, 3.43, 29.52], [2.39, 4.93, 30.94], [2.06, 8.22, 6.63], [0.01, 6.73, 8.03], [0.01, 9.7, 8.03], [2.06, 11.5, 9.1], [4.11, 8.21, 10.49], [2.06, 6.56, 11.65], [2.05, 9.88, 11.65], [4.11, 11.5, 12.9], [2.06, 8.21, 14.09], [0.0, 6.57, 15.27], [0.0, 9.86, 15.27], [2.06, 11.5, 16.46], [0.0, 8.21, 17.65], [2.06, 6.57, 18.84], [2.06, 9.86, 18.84], [4.11, 11.5, 20.02], [2.06, 8.21, 21.21], [0.0, 6.57, 22.4], [0.0, 9.86, 22.4], [2.06, 11.5, 23.59], [0.0, 8.21, 24.77], [2.08, 6.59, 25.97], [2.02, 9.84, 25.97], [4.05, 11.5, 27.14], [2.05, 8.22, 28.54], [0.1, 6.44, 29.52], [3.98, 10.0, 29.52], [1.72, 11.5, 30.94], [1.02, 0.54, 44.38], [3.07, 0.55, 44.56], [3.07, 0.55, 42.38], [1.02, 0.55, 42.4], [1.02, 0.55, 40.3], [3.07, 0.55, 40.27], [3.07, 0.55, 38.13], [1.02, 0.54, 38.19], [1.02, 0.52, 36.06], [3.08, 0.55, 36.03], [3.08, 0.55, 34.04], [1.02, 0.56, 33.91], [1.02, 4.92, 44.38], [3.07, 4.93, 44.56], [3.07, 4.93, 42.38], [1.02, 4.93, 42.4], [1.02, 4.93, 40.3], [3.07, 4.93, 40.27], [3.07, 4.93, 38.13], [1.01, 4.93, 38.19], [1.0, 4.93, 36.06], [3.06, 4.93, 36.03], [3.05, 4.93, 33.98], [0.99, 4.93, 33.95], [3.07, 2.73, 44.38], [1.02, 2.74, 44.56], [1.01, 2.74, 42.38], [3.07, 2.74, 42.4], [3.07, 2.74, 40.3], [1.02, 2.74, 40.27], [1.01, 2.73, 38.13], [3.07, 2.74, 38.19], [3.07, 2.76, 36.06], [1.01, 2.73, 36.03], [1.01, 2.73, 34.04], [3.07, 2.73, 33.91], [1.02, 9.31, 44.38], [3.07, 9.31, 44.56], [3.07, 9.31, 42.38], [1.02, 9.31, 42.4], [1.02, 9.31, 40.3], [3.07, 9.31, 40.27], [3.07, 9.3, 38.13], [1.02, 9.31, 38.19], [1.02, 9.33, 36.06], [3.08, 9.3, 36.03], [3.08, 9.3, 34.04], [1.02, 9.3, 33.91], [3.07, 7.12, 44.38], [1.02, 7.12, 44.56], [1.01, 7.12, 42.38], [3.07, 7.12, 42.4], [3.07, 7.12, 40.3], [1.02, 7.12, 40.27], [1.01, 7.12, 38.13], [3.07, 7.11, 38.19], [3.07, 7.09, 36.06], [1.01, 7.13, 36.03], [1.01, 7.12, 34.04], [3.07, 7.13, 33.91], [3.07, 11.5, 44.38], [1.02, 11.5, 44.56], [1.01, 11.5, 42.38], [3.07, 11.5, 42.4], [3.07, 11.5, 40.3], [1.02, 11.5, 40.27], [1.02, 11.5, 38.13], [3.07, 11.5, 38.19], [3.08, 11.5, 36.06], [1.03, 11.5, 36.03], [1.04, 11.5, 33.98], [3.1, 11.5, 33.95]], "largest_force_eV_per_A": 0.05}, "notes_on_the_results": {"warnings": ["The Fermi level has reached r²SCAN's own conduction band, whose carriers hold it back, so the barriers are less sure. The edges are read just behind the relaxed atoms."]}, "run_times": ["structure search with the learned potential PET-MAD and D3 (128 atoms): 232 s on 16 vCPUs (AMD EPYC).", "r²SCAN+rVV10 potentials and edges of a bulk crystal in our DFT code (4 atoms): 6 s on 16 vCPUs (AMD EPYC).", "HSE06 band edges of a bulk crystal in our DFT code (4 atoms): 14 s on 16 vCPUs (AMD EPYC).", "r²SCAN+rVV10 relaxation of a slab in our DFT code, 3 runs (56 to 128 atoms): 37 to 1,975 s each on 16 vCPUs (AMD EPYC).", "r²SCAN+rVV10 single point of a slab in our DFT code (128 atoms): 760 s on 60 vCPUs (Intel Xeon).", "r²SCAN+rVV10 single point of a slab in our DFT code, 2 runs (56 to 72 atoms): 30 to 189 s each on 16 vCPUs (AMD EPYC)."]}